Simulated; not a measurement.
{"material": "Cmcm AgCuS(010) on F-43m CdS(110)", "family": "junctions of semiconductors and insulators", "design": {"substrate": "CdS F-43m", "film": "AgCuS", "fit": 1}, "method": "One abrupt interface between two stoichiometric slabs in vacuum, at 0 K, with the film strained to the substrate. Indices are on the axes of each space group's standard setting. Each crystal was relaxed beforehand in r²SCAN+rVV10 in VASP. The learned potential PET-MAD ranked its faces and endings, and with D3 chose the arrangement, and but for magnetic metals and some other magnets set the film's thinning and inner displacements and each slab's far face, which DFT holds as they are. r²SCAN+rVV10 in our DFT code (PAW, 480 eV, dipole correction) relaxed up to 6 Å on each side of the interface, and the same atoms of each slab alone, for up to three pairs of endings. The values are those of the pair with the highest work of separation less the cost of its two cuts, which is the potential's less what the bare slabs gain in DFT. Band edges are those of the unstrained bulk crystals in HSE06, plus any spin–orbit shift from r²SCAN in VASP, lined up by the atoms' potentials in each slab's middle, and followed to the interface along any field there.", "check_against_measurements": {"summary": "The valence offsets were compared with published measurements on 103 pairs, whatever face was measured, and the conduction offsets on 40, many of them derived from measured gaps. They were 0.91 and 0.93 eV off (root mean square). Half of the valence offsets were within 0.38 eV, but 19 missed by over 1 eV, and the worst by 3.9 eV. Sorted afterwards, those with a face that is said to be made neutral by a partly filled plane, or with a warning of a field, did no better than predicting no change, and those with a gap of over 6 eV were about 1.2 eV off. The work and the dipole are unchecked. About a fifth of the library was added after this comparison: most of its magnets, ordered alloys and semimetals, every crystal of over 24 atoms, and those with Pr, Nd or a noble gas.", "properties": {"valence offset": {"bar": "missed, with a mean error in a change of 0.92 eV, against a bar of 0.35 and 1.76 for predicting no change", "least_change_taken_as_resolved": "0.95 eV"}, "conduction offset": {"bar": "missed, with a mean error in a change of 0.70 eV, against a bar of 0.35 and 1.42 for predicting no change", "least_change_taken_as_resolved": "0.95 eV"}}}, "known_limit": "Our DFT code often warns that a k-mesh, which is shifted off Γ, lacks the crystal's symmetry. For 107 bulk crystals with that warning, the HSE06 gaps were within 0.1 eV of VASP's. Its effect on the slabs is untested.", "warnings": ["Nothing tests how far the two crystals would react in time, or whether this interface could be grown. Other faces, endings or oxygen contents can give very different values."], "caution": "Some of these results are doubtful; see the notes after them.", "substrate": {"formula": "CdS", "space_group": "F-43m", "lattice_lengths_A": [5.862, 5.862, 5.862], "face": "(110)", "cells_in_the_ending": 1, "outer_planes_before_relaxing": "CdS, CdS at 2.1 Å", "on_the_relaxed_bare_face": "each element's outermost atom lies at a depth of 0.0 Å for S and 0.7 Å for Cd", "hse06_gap_eV": 2.11, "r2scan_rvv10_gap_without_spin_orbit_coupling_eV": 1.5, "spin_orbit_coupling_included": true, "bare_ionisation_energy_eV": 6.69, "bare_electron_affinity_eV": 4.58}, "film": {"formula": "AgCuS", "space_group": "Cmcm", "lattice_lengths_A": [3.934, 6.718, 8.112], "face": "(010)", "cells_in_the_ending": 1, "outer_planes_before_relaxing": "S, Ag₂Cu at 1.3 Å, Cu at 1.6 Å, S at 2.7 Å", "on_the_relaxed_bare_face": "each element's outermost atom lies at a depth of 0.0 Å for S, 1.0 Å for Cu and 1.2 Å for Ag", "note": "The lattice lengths are the unstrained crystal's, and the bare levels the strained film's.", "hse06_gap_eV": 1.13, "r2scan_rvv10_gap_without_spin_orbit_coupling_eV": 0.47, "spin_orbit_coupling_included": true, "bare_ionisation_energy_eV": 5.79, "bare_electron_affinity_eV": 4.66}, "fit": "3 cells of AgCuS(010) on 4 of CdS(110), with [001] along [1-10], in 97.2 Å² and 214 atoms; the film is strained by +2.2% and −0.7% in the plane and −0.2% along its normal", "values": {"valence_offset_eV": 1.76, "conduction_offset_eV": 0.78, "work_of_separation_J_per_m2": 0.37, "shortest_distance_across_A": 2.14, "interface_dipole_eV": 0.86, "alignment": "staggered (type II), with the lower conduction edge in CdS and the higher valence edge in AgCuS"}, "standard_errors": {"valence_offset_eV": 0.2, "conduction_offset_eV": 0.2, "interface_dipole_eV": 0.2}, "definitions": {"valence_offset_eV": "The film's valence edge less the substrate's.", "conduction_offset_eV": "The film's conduction edge less the substrate's.", "work_of_separation_J_per_m2": "The energy to part the interface into two relaxed slabs, with the film still strained.", "shortest_distance_across_A": "The shortest distance between an atom of the substrate and one of the film.", "interface_dipole_eV": "How far joining raises the film's levels against the substrate's, from where a common vacuum level puts them.", "standard_errors": "Rough allowances for tied endings, a field in a slab, charge in r²SCAN's bands or a semimetal's gap on the k-mesh. They aren't statistical, and leave out the method's own error."}, "search": ["the learned potential PET-MAD, with D3's dispersion, relaxed 32 placings, and has a work of separation of 0.43 J/m² for this one", "CdS ends, before relaxing and in one cell of its face, in CdS, CdS at 2.1 Å", "AgCuS ends, before relaxing and in one cell of its face, in S, Ag₂Cu at 1.3 Å, Cu at 1.6 Å, S at 2.7 Å"], "other_endings": [], "bonding": "shortest distance across 2.14 Å (S–S, the film's atom first); contacts within 1.17 times their covalent radii and 0.7 Å of both atoms' shortest: S–S 1.0 per nm² at 2.14 Å, Cu–S 1.0 per nm² at 2.22 Å, S–Cd 2.1 per nm² at 2.48–2.53 Å, Ag–S 2.1 per nm² at 2.54–2.59 Å, Cu–Cd 2.1 per nm² at 2.64–3.04 Å, Ag–Cd 3.1 per nm² at 2.79–3.31 Å", "structure": {"cell_A": [[8.29, 0.0, 0.0], [0.0, 11.724, 0.0], [0.0, 0.0, 60.48]], "symbols": "Cd S Cd S Cd S Cd S Cd S Cd S Cd S Cd S Cd S Cd S Cd S Cd S Cd S Cd S Cd S Cd S Cd S Cd S Cd S Cd S Cd S Cd S Cd S Cd S Cd S Cd S Cd S Cd S Cd S Cd S Cd S Cd S Cd S Cd S Cd S Cd S Cd S Cd S Cd S Cd S Cd S Cd S Cd S Cd S S Cu Ag Ag Cu S S Cu Ag Ag Cu S S Cu Ag Ag Cu S S Cu Ag Ag Cu S S Cu Ag Ag Cu S S Cu Ag Ag Cu S S Cu Ag Ag Cu S S Cu Ag Ag Cu S S Cu Ag Ag Cu S S Cu Ag Ag Cu S S Cu Ag Ag Cu S S Cu Ag Ag Cu S S Cu Ag Ag Cu S S Cu Ag Ag Cu S S Cu Ag Ag Cu S S Cu Ag Ag Cu S S Cu Ag Ag Cu S S Cu Ag Ag Cu S S Cu Ag Ag Cu S S Cu Ag Ag Cu S S Cu Ag Ag Cu S", "substrate_atoms": 88, "positions_from_the_learned_potential_A": [[0.01, 0.44, 8.38], [2.08, 1.59, 7.73], [2.08, 2.96, 9.82], [0.01, 4.42, 9.99], [0.0, 0.05, 12.06], [2.08, 1.51, 11.96], [2.07, 2.93, 14.07], [0.0, 4.4, 14.07], [0.0, 0.0, 16.14], [2.07, 1.47, 16.14], [2.07, 2.93, 18.21], [0.0, 4.4, 18.21], [0.0, 0.0, 20.29], [2.07, 1.47, 20.29], [2.07, 2.93, 22.36], [0.0, 4.4, 22.36], [0.02, 0.04, 24.4], [2.11, 1.48, 24.43], [2.14, 2.73, 26.63], [0.06, 4.23, 26.4], [8.23, 11.64, 29.02], [2.04, 1.41, 28.73], [0.01, 6.3, 8.38], [2.08, 7.45, 7.73], [2.08, 8.83, 9.82], [0.01, 10.28, 9.99], [0.0, 5.91, 12.06], [2.08, 7.37, 11.96], [2.07, 8.79, 14.07], [0.0, 10.26, 14.07], [0.0, 5.86, 16.14], [2.07, 7.33, 16.14], [2.07, 8.79, 18.21], [0.0, 10.26, 18.21], [0.0, 5.86, 20.29], [2.07, 7.33, 20.29], [2.07, 8.79, 22.36], [0.0, 10.26, 22.36], [8.27, 5.85, 24.38], [2.01, 7.35, 24.47], [1.97, 8.94, 26.44], [0.02, 10.49, 26.61], [0.35, 6.08, 27.93], [2.15, 7.58, 28.64], [4.15, 0.44, 8.38], [6.23, 1.59, 7.73], [6.22, 2.96, 9.82], [4.15, 4.42, 9.99], [4.15, 0.05, 12.06], [6.22, 1.51, 11.96], [6.22, 2.93, 14.07], [4.15, 4.4, 14.07], [4.15, 0.0, 16.14], [6.22, 1.47, 16.14], [6.22, 2.93, 18.21], [4.15, 4.4, 18.21], [4.15, 0.0, 20.29], [6.22, 1.47, 20.29], [6.22, 2.93, 22.36], [4.15, 4.4, 22.36], [4.18, 0.04, 24.37], [6.24, 1.51, 24.45], [6.1, 3.07, 26.46], [4.04, 4.49, 26.47], [3.82, 11.4, 28.47], [6.0, 1.28, 28.27], [4.15, 6.3, 8.38], [6.23, 7.45, 7.73], [6.22, 8.83, 9.82], [4.15, 10.28, 9.99], [4.15, 5.91, 12.06], [6.22, 7.37, 11.96], [6.22, 8.79, 14.07], [4.15, 10.26, 14.07], [4.15, 5.86, 16.14], [6.22, 7.33, 16.14], [6.22, 8.79, 18.21], [4.15, 10.26, 18.21], [4.15, 5.86, 20.29], [6.22, 7.33, 20.29], [6.22, 8.79, 22.36], [4.15, 10.26, 22.36], [4.11, 5.92, 24.36], [6.22, 7.33, 24.46], [6.37, 8.93, 26.42], [4.17, 10.16, 26.33], [4.29, 6.23, 28.23], [6.6, 7.4, 28.49], [1.38, 9.39, 52.75], [1.38, 11.34, 51.68], [7.66, 9.39, 51.38], [3.38, 9.39, 51.38], [5.5, 11.34, 50.93], [5.52, 1.57, 50.16], [1.37, 11.34, 49.35], [1.38, 1.57, 48.27], [7.62, 11.34, 47.99], [3.42, 11.34, 48.01], [5.51, 1.57, 47.85], [5.52, 11.34, 46.75], [1.37, 1.57, 46.01], [1.37, 11.34, 44.92], [7.59, 9.38, 44.69], [3.45, 9.39, 44.71], [5.52, 11.34, 44.48], [5.52, 9.39, 43.39], [1.37, 11.34, 42.65], [1.37, 9.39, 41.57], [7.59, 11.34, 41.34], [3.45, 11.34, 41.35], [5.52, 9.39, 41.12], [5.52, 11.34, 40.04], [1.37, 9.38, 39.3], [1.37, 11.34, 38.22], [7.59, 9.38, 37.98], [3.45, 9.39, 38.0], [5.52, 11.34, 37.77], [5.52, 9.39, 36.68], [1.37, 11.34, 35.95], [1.47, 9.4, 34.76], [7.63, 11.3, 34.62], [3.48, 11.42, 34.68], [5.42, 9.42, 34.41], [5.56, 11.38, 33.34], [0.75, 9.03, 32.56], [0.34, 10.97, 31.57], [7.25, 9.26, 30.1], [3.19, 9.57, 32.51], [6.07, 11.36, 31.07], [4.54, 9.84, 30.36], [1.38, 1.57, 52.75], [1.38, 3.53, 51.68], [7.66, 1.58, 51.38], [3.38, 1.57, 51.38], [5.5, 3.53, 50.93], [5.52, 5.48, 50.16], [1.37, 3.52, 49.35], [1.38, 5.48, 48.27], [7.62, 3.52, 47.99], [3.42, 3.52, 48.01], [5.51, 5.48, 47.85], [5.52, 3.53, 46.75], [1.37, 5.48, 46.01], [1.37, 3.52, 44.92], [7.59, 1.57, 44.69], [3.45, 1.57, 44.71], [5.52, 3.53, 44.48], [5.52, 1.57, 43.39], [1.37, 3.52, 42.65], [1.37, 1.57, 41.57], [7.59, 3.52, 41.34], [3.45, 3.53, 41.35], [5.52, 1.57, 41.12], [5.52, 3.53, 40.04], [1.37, 1.57, 39.3], [1.37, 3.52, 38.22], [7.59, 1.57, 37.98], [3.45, 1.57, 38.0], [5.52, 3.53, 37.77], [5.52, 1.57, 36.68], [1.37, 3.52, 35.95], [1.42, 1.61, 34.73], [7.52, 3.37, 34.77], [3.28, 3.82, 34.45], [5.51, 1.57, 34.44], [5.45, 3.54, 33.44], [1.62, 1.13, 32.51], [1.15, 3.27, 32.62], [7.65, 1.69, 31.62], [3.04, 2.61, 30.81], [5.59, 3.72, 31.23], [5.56, 1.77, 30.31], [1.38, 5.48, 52.75], [1.38, 7.43, 51.68], [7.66, 5.48, 51.38], [3.38, 5.48, 51.38], [5.5, 7.43, 50.93], [5.52, 9.39, 50.16], [1.37, 7.43, 49.35], [1.38, 9.39, 48.27], [7.62, 7.43, 47.99], [3.42, 7.43, 48.01], [5.51, 9.39, 47.85], [5.52, 7.44, 46.75], [1.37, 9.38, 46.01], [1.37, 7.43, 44.92], [7.59, 5.48, 44.69], [3.45, 5.48, 44.71], [5.52, 7.44, 44.48], [5.52, 5.48, 43.39], [1.37, 7.43, 42.65], [1.37, 5.48, 41.57], [7.59, 7.43, 41.34], [3.45, 7.44, 41.35], [5.52, 5.48, 41.12], [5.52, 7.44, 40.04], [1.37, 5.48, 39.3], [1.37, 7.43, 38.22], [7.59, 5.48, 37.98], [3.45, 5.48, 38.0], [5.52, 7.44, 37.77], [5.52, 5.48, 36.68], [1.37, 7.43, 35.95], [1.04, 5.53, 34.77], [7.55, 7.64, 34.66], [3.34, 7.27, 34.51], [5.51, 5.55, 34.43], [5.47, 7.48, 33.33], [0.32, 5.28, 32.59], [1.5, 8.3, 30.63], [7.25, 6.46, 30.88], [2.52, 5.54, 31.78], [4.8, 7.76, 31.14], [4.56, 5.55, 30.6]], "relaxed_positions_A": [[0.01, 0.44, 8.38], [2.08, 1.59, 7.73], [2.08, 2.96, 9.82], [0.01, 4.42, 9.99], [0.0, 0.05, 12.06], [2.08, 1.51, 11.96], [2.07, 2.93, 14.07], [0.0, 4.4, 14.07], [0.0, 0.0, 16.14], [2.07, 1.47, 16.14], [2.07, 2.93, 18.21], [0.0, 4.4, 18.21], [0.0, 0.0, 20.29], [2.07, 1.47, 20.29], [2.07, 2.93, 22.36], [0.0, 4.4, 22.36], [0.02, 0.06, 24.41], [2.11, 1.49, 24.42], [2.14, 2.75, 26.61], [0.04, 4.25, 26.43], [8.23, 11.58, 29.04], [2.02, 1.42, 28.7], [0.01, 6.3, 8.38], [2.08, 7.45, 7.73], [2.08, 8.83, 9.82], [0.01, 10.28, 9.99], [0.0, 5.91, 12.06], [2.08, 7.37, 11.96], [2.07, 8.79, 14.07], [0.0, 10.26, 14.07], [0.0, 5.86, 16.14], [2.07, 7.33, 16.14], [2.07, 8.79, 18.21], [0.0, 10.26, 18.21], [0.0, 5.86, 20.29], [2.07, 7.33, 20.29], [2.07, 8.79, 22.36], [0.0, 10.26, 22.36], [8.27, 5.83, 24.41], [2.01, 7.35, 24.46], [1.95, 8.9, 26.48], [0.02, 10.49, 26.57], [0.26, 6.06, 28.05], [2.1, 7.55, 28.68], [4.15, 0.44, 8.38], [6.23, 1.59, 7.73], [6.22, 2.96, 9.82], [4.15, 4.42, 9.99], [4.15, 0.05, 12.06], [6.22, 1.51, 11.96], [6.22, 2.93, 14.07], [4.15, 4.4, 14.07], [4.15, 0.0, 16.14], [6.22, 1.47, 16.14], [6.22, 2.93, 18.21], [4.15, 4.4, 18.21], [4.15, 0.0, 20.29], [6.22, 1.47, 20.29], [6.22, 2.93, 22.36], [4.15, 4.4, 22.36], [4.17, 0.04, 24.4], [6.22, 1.51, 24.45], [6.1, 3.06, 26.49], [4.04, 4.49, 26.48], [3.79, 11.37, 28.51], [5.97, 1.23, 28.26], [4.15, 6.3, 8.38], [6.23, 7.45, 7.73], [6.22, 8.83, 9.82], [4.15, 10.28, 9.99], [4.15, 5.91, 12.06], [6.22, 7.37, 11.96], [6.22, 8.79, 14.07], [4.15, 10.26, 14.07], [4.15, 5.86, 16.14], [6.22, 7.33, 16.14], [6.22, 8.79, 18.21], [4.15, 10.26, 18.21], [4.15, 5.86, 20.29], [6.22, 7.33, 20.29], [6.22, 8.79, 22.36], [4.15, 10.26, 22.36], [4.1, 5.92, 24.37], [6.22, 7.32, 24.42], [6.36, 8.95, 26.37], [4.13, 10.15, 26.34], [4.27, 6.26, 28.24], [6.54, 7.44, 28.4], [1.38, 9.4, 52.79], [1.38, 11.35, 51.72], [7.67, 9.4, 51.42], [3.39, 9.4, 51.42], [5.51, 11.35, 50.97], [5.53, 1.58, 50.2], [1.38, 11.35, 49.39], [1.38, 1.58, 48.31], [7.63, 11.35, 48.03], [3.43, 11.35, 48.05], [5.52, 1.58, 47.89], [5.52, 11.35, 46.79], [1.38, 1.58, 46.05], [1.38, 11.35, 44.96], [7.6, 9.39, 44.73], [3.46, 9.4, 44.75], [5.53, 11.35, 44.52], [5.52, 9.4, 43.43], [1.38, 11.35, 42.69], [1.38, 9.4, 41.61], [7.6, 11.35, 41.38], [3.46, 11.35, 41.39], [5.53, 9.4, 41.16], [5.52, 11.35, 40.08], [1.38, 9.39, 39.34], [1.38, 11.35, 38.26], [7.6, 9.39, 38.02], [3.46, 9.4, 38.04], [5.53, 11.35, 37.81], [5.52, 9.4, 36.72], [1.38, 11.35, 35.99], [1.48, 9.42, 34.81], [7.65, 11.32, 34.64], [3.49, 11.46, 34.72], [5.42, 9.45, 34.46], [5.59, 11.4, 33.38], [0.75, 8.98, 32.63], [0.31, 10.87, 31.56], [7.19, 9.21, 30.11], [3.17, 9.59, 32.55], [6.05, 11.31, 31.14], [4.47, 9.84, 30.4], [1.38, 1.58, 52.79], [1.38, 3.53, 51.72], [7.67, 1.58, 51.42], [3.39, 1.58, 51.42], [5.51, 3.53, 50.97], [5.53, 5.49, 50.2], [1.38, 3.53, 49.39], [1.38, 5.49, 48.31], [7.63, 3.53, 48.03], [3.43, 3.53, 48.05], [5.52, 5.49, 47.89], [5.52, 3.54, 46.79], [1.38, 5.49, 46.05], [1.38, 3.53, 44.96], [7.6, 1.58, 44.73], [3.46, 1.58, 44.75], [5.53, 3.54, 44.52], [5.52, 1.58, 43.43], [1.38, 3.53, 42.69], [1.38, 1.58, 41.61], [7.6, 3.53, 41.38], [3.46, 3.54, 41.39], [5.53, 1.58, 41.16], [5.52, 3.54, 40.08], [1.38, 1.58, 39.34], [1.38, 3.53, 38.26], [7.6, 1.58, 38.02], [3.46, 1.58, 38.04], [5.53, 3.54, 37.81], [5.52, 1.58, 36.72], [1.38, 3.53, 35.99], [1.4, 1.63, 34.75], [7.54, 3.4, 34.78], [3.28, 3.78, 34.47], [5.54, 1.58, 34.5], [5.46, 3.55, 33.46], [1.65, 1.1, 32.54], [1.17, 3.22, 32.6], [7.71, 1.63, 31.52], [3.04, 2.53, 30.81], [5.52, 3.68, 31.26], [5.56, 1.76, 30.3], [1.38, 5.49, 52.79], [1.38, 7.44, 51.72], [7.67, 5.49, 51.42], [3.39, 5.49, 51.42], [5.51, 7.44, 50.97], [5.53, 9.4, 50.2], [1.38, 7.44, 49.39], [1.38, 9.39, 48.31], [7.63, 7.44, 48.03], [3.43, 7.44, 48.05], [5.52, 9.4, 47.89], [5.52, 7.44, 46.79], [1.38, 9.39, 46.05], [1.38, 7.44, 44.96], [7.6, 5.49, 44.73], [3.46, 5.49, 44.75], [5.53, 7.44, 44.52], [5.52, 5.49, 43.43], [1.38, 7.44, 42.69], [1.38, 5.49, 41.61], [7.6, 7.44, 41.38], [3.46, 7.44, 41.39], [5.53, 5.49, 41.16], [5.52, 7.44, 40.08], [1.38, 5.49, 39.34], [1.38, 7.44, 38.26], [7.6, 5.49, 38.02], [3.46, 5.49, 38.04], [5.53, 7.44, 37.81], [5.52, 5.49, 36.72], [1.38, 7.44, 35.99], [1.12, 5.53, 34.84], [7.57, 7.65, 34.69], [3.34, 7.3, 34.53], [5.51, 5.55, 34.48], [5.49, 7.5, 33.38], [0.48, 5.27, 32.65], [1.44, 8.22, 30.69], [7.24, 6.44, 31.07], [2.67, 5.52, 31.81], [4.84, 7.78, 31.2], [4.7, 5.59, 30.59]], "largest_force_eV_per_A": 0.027}, "notes_on_the_results": {"warnings": ["In r²SCAN's narrower gaps the two crystals' bands overlap, so charge that passes between them may make the offsets too small.", "The joined cell has rearranged, moving an atom of Ag in AgCuS by 1.3 Å, and another search could end elsewhere.", "The crystals have begun to react or mix, and the values include that. These atoms have lost at least half of their shortest bonds to their own crystal, and are bonded to the other: 1 Cu of AgCuS (from S to S).", "Alone, the slab of AgCuS has rearranged, moving an atom of Cu by 2.2 Å. Its bare levels are that slab's, and the work is measured against it."]}, "run_times": ["structure search with the learned potential PET-MAD and D3 (214 atoms): 596 s on 16 vCPUs (AMD EPYC).", "r²SCAN+rVV10 potentials and edges of a bulk crystal in our DFT code, 2 runs (2 to 6 atoms): 9 to 13 s each on 16 vCPUs (AMD EPYC, Intel Xeon).", "HSE06 band edges of a bulk crystal in our DFT code, 2 runs (2 to 6 atoms): 7 to 13 s each on 16 vCPUs (AMD EPYC, Intel Xeon).", "r²SCAN+rVV10 relaxation of a slab in our DFT code, 3 runs (88 to 214 atoms): 43 to 1,413 s each on 16 vCPUs (Intel Xeon).", "r²SCAN+rVV10 single point of a slab in our DFT code (214 atoms): 318 s on 60 vCPUs (Intel Xeon).", "r²SCAN+rVV10 single point of a slab in our DFT code, 2 runs (88 to 126 atoms): 36 to 184 s each on 16 vCPUs (AMD EPYC, Intel Xeon)."]}